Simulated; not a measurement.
{"material": "F-43m BeTe(110) on Cmc2₁ BaMgF₄(010)", "family": "junctions of semiconductors and insulators", "design": {"substrate": "BaMgF4", "film": "BeTe", "fit": 1}, "method": "One abrupt interface between two stoichiometric slabs in vacuum, at 0 K, with the film strained to the substrate. Indices are on the axes of each space group's standard setting. Each crystal was relaxed beforehand in r²SCAN+rVV10 in VASP. The learned potential PET-MAD ranked its faces and endings, and with D3 chose the arrangement, and but for magnetic metals and some other magnets set the film's thinning and inner displacements and each slab's far face, which DFT holds as they are. r²SCAN+rVV10 in our DFT code (PAW, 480 eV, dipole correction) relaxed up to 6 Å on each side of the interface, and the same atoms of each slab alone, for up to three pairs of endings. The values are those of the pair with the highest work of separation less the cost of its two cuts, which is the potential's less what the bare slabs gain in DFT. Band edges are those of the unstrained bulk crystals in HSE06, plus any spin–orbit shift from r²SCAN in VASP, lined up by the atoms' potentials in each slab's middle, and followed to the interface along any field there.", "check_against_measurements": {"summary": "The valence offsets were compared with published measurements on 103 pairs, whatever face was measured, and the conduction offsets on 40, many of them derived from measured gaps. They were 0.91 and 0.93 eV off (root mean square). Half of the valence offsets were within 0.38 eV, but 19 missed by over 1 eV, and the worst by 3.9 eV. Sorted afterwards, those with a face that is said to be made neutral by a partly filled plane, or with a warning of a field, did no better than predicting no change, and those with a gap of over 6 eV were about 1.2 eV off. The work and the dipole are unchecked. About a fifth of the library was added after this comparison: most of its magnets, ordered alloys and semimetals, every crystal of over 24 atoms, and those with Pr, Nd or a noble gas.", "properties": {"valence offset": {"bar": "missed, with a mean error in a change of 0.92 eV, against a bar of 0.35 and 1.76 for predicting no change", "least_change_taken_as_resolved": "0.95 eV"}, "conduction offset": {"bar": "missed, with a mean error in a change of 0.70 eV, against a bar of 0.35 and 1.42 for predicting no change", "least_change_taken_as_resolved": "0.95 eV"}}}, "known_limit": "Our DFT code often warns that a k-mesh, which is shifted off Γ, lacks the crystal's symmetry. For 107 bulk crystals with that warning, the HSE06 gaps were within 0.1 eV of VASP's. Its effect on the slabs is untested.", "warnings": ["Nothing tests how far the two crystals would react in time, or whether this interface could be grown. Other faces, endings or oxygen contents can give very different values."], "substrate": {"formula": "BaMgF4", "space_group": "Cmc2_1", "lattice_lengths_A": [4.108, 14.245, 5.765], "face": "(010)", "cells_in_the_ending": 1, "outer_planes_before_relaxing": "F, F at 0.4 Å, Ba at 0.7 Å, MgF at 1.6 Å", "on_the_relaxed_bare_face": "each element's outermost atom lies at a depth of 0.0 Å for F, 0.9 Å for Ba and 1.4 Å for Mg", "hse06_gap_eV": 9.46, "r2scan_rvv10_gap_without_spin_orbit_coupling_eV": 8.11, "spin_orbit_coupling_included": true, "bare_ionisation_energy_eV": 10.17, "bare_electron_affinity_eV": 0.7}, "film": {"formula": "BeTe", "space_group": "F-43m", "lattice_lengths_A": [5.645, 5.645, 5.645], "face": "(110)", "cells_in_the_ending": 1, "outer_planes_before_relaxing": "BeTe, BeTe at 2.0 Å", "on_the_relaxed_bare_face": "each element's outermost atom lies at a depth of 0.0 Å for Te and 0.6 Å for Be", "note": "The lattice lengths are the unstrained crystal's, and the bare levels the strained film's.", "hse06_gap_eV": 2.38, "r2scan_rvv10_gap_without_spin_orbit_coupling_eV": 2.3, "spin_orbit_coupling_included": true, "bare_ionisation_energy_eV": 5.54, "bare_electron_affinity_eV": 3.16}, "fit": "1 cell of BeTe(110) on 1 of BaMgF₄(010), with [1-10] along [100], in 23.7 Å² and 56 atoms; the film is strained by +2.9% and +2.1% in the plane and −0.9% along its normal", "values": {"valence_offset_eV": 6.49, "conduction_offset_eV": -0.59, "work_of_separation_J_per_m2": 0.79, "shortest_distance_across_A": 1.62, "interface_dipole_eV": 1.87, "alignment": "straddling (type I), with the lower conduction edge in BeTe and the higher valence edge in BeTe"}, "standard_errors": {}, "definitions": {"valence_offset_eV": "The film's valence edge less the substrate's.", "conduction_offset_eV": "The film's conduction edge less the substrate's.", "work_of_separation_J_per_m2": "The energy to part the interface into two relaxed slabs, with the film still strained.", "shortest_distance_across_A": "The shortest distance between an atom of the substrate and one of the film.", "interface_dipole_eV": "How far joining raises the film's levels against the substrate's, from where a common vacuum level puts them."}, "search": ["the learned potential PET-MAD, with D3's dispersion, relaxed 32 placings, and has a work of separation of 0.86 J/m² for this one", "BaMgF₄ ends, before relaxing and in one cell of its face, in F, F at 0.4 Å, Ba at 0.7 Å, MgF at 1.6 Å", "BeTe ends, before relaxing and in one cell of its face, in BeTe, BeTe at 2.0 Å"], "other_endings": [], "bonding": "shortest distance across 1.62 Å (Be–F, the film's atom first); contacts within 1.17 times their covalent radii and 0.7 Å of both atoms' shortest: Be–F 4.2 per nm² at 1.62 Å, Te–Ba 4.2 per nm² at 3.43 Å", "structure": {"cell_A": [[4.108, 0.0, 0.0], [0.0, 5.765, 0.0], [0.0, 0.0, 53.76]], "symbols": "F F Ba Mg F F F F Mg Ba F F F F Ba Mg F F F F Mg Ba F F F F Ba Mg F F F F Mg Ba F F Be Te Be Te Be Te Be Te Be Te Be Te Be Te Be Te Be Te Be Te", "substrate_atoms": 36, "positions_from_the_learned_potential_A": [[2.05, 4.31, 7.12], [2.05, 1.43, 7.5], [4.11, 2.89, 7.98], [2.06, 5.61, 8.56], [4.11, 5.57, 8.73], [2.05, 3.89, 9.64], [2.05, 0.96, 10.19], [0.0, 2.66, 11.02], [2.06, 2.69, 11.16], [0.0, 5.75, 11.99], [2.05, 4.2, 12.35], [2.05, 1.51, 12.72], [0.0, 4.4, 14.24], [4.11, 1.32, 14.61], [2.05, 2.87, 14.97], [0.0, 5.57, 15.79], [2.05, 5.54, 15.92], [0.0, 3.82, 16.72], [0.0, 0.94, 17.36], [2.05, 2.66, 18.16], [0.0, 2.69, 18.29], [2.05, 5.75, 19.12], [0.0, 4.2, 19.47], [4.11, 1.51, 19.84], [2.05, 4.4, 21.36], [2.05, 1.32, 21.73], [4.11, 2.89, 22.01], [2.05, 5.57, 22.94], [0.0, 5.55, 23.12], [2.05, 3.75, 23.79], [2.05, 0.92, 24.59], [0.0, 2.61, 25.38], [2.05, 2.71, 25.42], [4.11, 5.76, 26.22], [2.05, 4.36, 26.33], [2.05, 1.61, 27.26], [4.11, 5.4, 46.03], [2.05, 0.73, 46.64], [2.05, 2.1, 44.61], [4.11, 3.51, 44.55], [4.11, 5.0, 42.58], [2.05, 0.65, 42.59], [2.05, 2.1, 40.62], [4.1, 3.53, 40.62], [4.1, 4.98, 38.64], [2.05, 0.64, 38.64], [2.05, 2.1, 36.66], [4.1, 3.53, 36.66], [4.1, 4.98, 34.68], [2.05, 0.64, 34.68], [2.05, 2.1, 32.68], [0.0, 3.52, 32.75], [4.1, 5.0, 30.79], [2.05, 0.65, 30.69], [2.05, 2.23, 28.72], [4.11, 3.54, 28.89]], "relaxed_positions_A": [[2.05, 4.31, 7.12], [2.05, 1.43, 7.5], [4.11, 2.89, 7.98], [2.06, 5.61, 8.56], [4.11, 5.57, 8.73], [2.05, 3.89, 9.64], [2.05, 0.96, 10.19], [0.0, 2.66, 11.02], [2.06, 2.69, 11.16], [0.0, 5.75, 11.99], [2.05, 4.2, 12.35], [2.05, 1.51, 12.72], [0.0, 4.4, 14.24], [4.11, 1.32, 14.61], [2.05, 2.87, 14.97], [0.0, 5.57, 15.79], [2.05, 5.54, 15.92], [0.0, 3.82, 16.72], [0.0, 0.94, 17.36], [2.05, 2.66, 18.16], [0.0, 2.69, 18.29], [2.05, 5.75, 19.12], [0.0, 4.2, 19.47], [4.11, 1.51, 19.84], [2.05, 4.4, 21.36], [2.05, 1.32, 21.73], [4.11, 2.88, 22.07], [2.05, 5.57, 22.95], [-0.0, 5.55, 23.09], [2.05, 3.73, 23.76], [2.05, 0.94, 24.58], [-0.0, 2.63, 25.32], [2.05, 2.73, 25.43], [4.11, 5.8, 26.26], [2.05, 4.41, 26.27], [2.05, 1.62, 27.22], [4.11, 5.4, 46.02], [2.06, 0.73, 46.63], [2.05, 2.1, 44.6], [4.11, 3.52, 44.54], [4.11, 5.0, 42.56], [2.05, 0.65, 42.58], [2.05, 2.1, 40.61], [4.11, 3.53, 40.6], [4.11, 4.99, 38.63], [2.05, 0.64, 38.63], [2.05, 2.1, 36.65], [4.11, 3.53, 36.65], [4.11, 4.99, 34.67], [2.05, 0.64, 34.67], [2.05, 2.11, 32.68], [0.0, 3.52, 32.72], [4.1, 5.0, 30.78], [2.05, 0.65, 30.67], [2.05, 2.23, 28.73], [4.11, 3.55, 28.86]], "largest_force_eV_per_A": 0.068}, "run_times": ["structure search with the learned potential PET-MAD and D3 (56 atoms): 108 s on 16 vCPUs (AMD EPYC).", "r²SCAN+rVV10 potentials and edges of a bulk crystal in our DFT code, 2 runs (2 to 12 atoms): 4 to 6 s each on 16 vCPUs (AMD EPYC).", "HSE06 band edges of a bulk crystal in our DFT code, 2 runs (2 to 12 atoms): 6 to 13 s each on 16 vCPUs (AMD EPYC, Intel Xeon).", "r²SCAN+rVV10 relaxation of a slab in our DFT code, 3 runs (20 to 56 atoms): 16 to 167 s each on 16 vCPUs (Intel Xeon).", "r²SCAN+rVV10 single point of a slab in our DFT code, 3 runs (20 to 56 atoms): 18 to 70 s each on 16 vCPUs (Intel Xeon)."]}